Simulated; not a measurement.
{"reaction": "AlH2F + SiH4 → AlH3 + SiH3F", "what": "Exchange of ligands in the gas: F on Al changes places with H on the Si of SiH4.", "about": "One reaction of two uncharged molecules in the gas. The first is a precursor for atomic layer or chemical vapour deposition, a fragment of one or the product of its earlier exchanges, and the other a co-reactant, etchant, by-product or radical that it may meet. Such reactions run where doses overlap, and are only analogues of those on a surface. The reaction was listed by rule, so the same pair may react faster in another way, and its molecules may never have been made. Each is taken as a monomer, though some, such as BH3 and many of Al's, dimerise. Formulas show which atoms are joined, and no multiple bonds.", "method": {"program": "PySCF 2.15.1, in Gaussian basis sets with density fitting. Elements beyond Kr have scalar-relativistic core potentials, and lighter ones no relativity.", "search": "The learned potential OrbMol-v2 searched each molecule's shapes, conformers and spins. It sought the path from random guesses with the bonds half made, and by drawing the free molecules together, and followed each saddle down on both sides. Isomers of one complex are taken to interconvert freely.", "structures": "The lowest few forms of each molecule and the lowest path's saddles were relaxed in ωB97X-D3(BJ), in def2-TZVP with def2-SVP on C and H. So were that path's intermediates, and the reactants' complex and the deepest one where the potential binds them by over 34 kJ/mol, in one whole spin. That functional also gave the harmonic vibrations (by finite differences), the dipoles, the Mayer bond orders and the Hirshfeld charges, whose free atoms are spherical, spin-restricted Hartree–Fock ones.", "energies": "Single points on those structures in def2-TZVPD, with no counterpoise correction. ωB97M-V is the main method, and each molecule has the spin that is lowest in it. Open shells are unrestricted, and so is a singlet saddle, pair's complex or molecule with a partly filled d shell, where ωB97X-D3(BJ) finds that lower. Those states were tested for stability only in that functional, from which the others start. The d⁰ molecules of Cr, Ru and Os were tested too, unless a doubt says otherwise, but are taken as open shells only where all four functionals prefer that by 8 kJ/mol or more, since exact exchange favours it. Other singlet molecules are restricted and untested. r²SCAN has no exact exchange, and usually puts barriers too low. Spin–orbit coupling is left out, but for the levels of free O, OH and halogen atoms, which are from separate first-order PBE0 runs in our DFT code.", "CCSD(T)": "On restricted Hartree–Fock orbitals with a frozen core, in def2-TZVPP, plus MP2's change on going to def2-QZVPP. It isn't extrapolated to a complete basis. Transition metals' outer s and p shells, and the d shells of Ga to Br and In to I, are correlated in these valence bases with no counterpoise correction, which overbinds their saddles and complexes (by up to 26 kJ/mol, or 39%, in a few tests in MP2).", "thermal_terms": "Ideal gases at 1 bar, of rigid rotors with unscaled harmonic vibrations, each in one conformer. The entropy of modes under about 100 cm⁻¹ is damped by Grimme's formula. All the methods share these terms.", "rates": "Transition-state theory from the free reactants over each saddle, with Eckart's tunnelling. That is in series with their meeting, as hard spheres 5 Å across, and with the products' parting, by detailed balance with such a meeting (or for a single product, with its falling apart at kT/h). They're forward rates, in the limit of high pressure, with any complex in a steady state. An error of 10 kJ/mol changes one eightfold at 300 °C. The shared entropies' error can be tenfold too, and isn't in the spread."}, "known_errors": ["Against measurements on small molecules, ωB97M-V missed three of our five marks. Its reaction enthalpies are off by 7 kJ/mol on average (8%) in 27 cases with no transition metal, which passed, and by 20 (24%) in 14 with one, which missed. Its 16 rates of abstraction are off threefold on average, which passed. Its 12 other rates are off twentyfold, and their changes between like cases by 106%, which missed. The worst are its only two of transition metals: Ti(NMe2)4 with NH3 is ten million times too slow, for no known reason, and Fe(CO)4 with H2, which changes spin, 20,000 times too fast. Its 20 activation energies are off by 7 kJ/mol (42%), which missed. In that order CCSD(T), which lacks that Ti case, is off by 6%, 16%, elevenfold, eightfold and 21%. Four more cases have no calculated rate. Nearly all the rates are of silanes and germanes, and none is of Mo, W, Ru, Rh or Ir, nor of an exchange between centres, a silylation, an addition to an oxo or a transfer of O.", "In 47 random cases with a rate, most of them small, a separate search from other random starts gave one over ten times higher in 1 (2%), by 300,000 times, and over ten times lower in 2.", "DFT refines only the potential's lowest saddle for a stage, unless that fails. "], "molecules": {"AlH2F": {"spin": "singlet", "reacting_bonds": ["Al–F 1.66 Å, order 1.08"], "charges_e": ["Al +0.61"], "dipole_D": 1.37, "symmetry_number": 2}, "SiH4": {"spin": "singlet", "reacting_bonds": ["Si–H 1.48 Å, order 0.96"], "charges_e": ["Si +0.29"], "dipole_D": 0.0, "symmetry_number": 12}, "AlH3": {"spin": "singlet", "reacting_bonds": ["Al–H 1.59 Å, order 0.95"], "charges_e": ["Al +0.49"], "dipole_D": 0.0, "symmetry_number": 6}, "SiH3F": {"spin": "singlet", "reacting_bonds": ["Si–F 1.61 Å, order 1.06"], "charges_e": ["Si +0.43"], "dipole_D": 1.32, "symmetry_number": 3}}, "reaction_enthalpy_at_298_K_kJ_mol": {"ωB97M-V": 63.9, "PW6B95-D3(BJ)": 65.0, "PBE0-D3(BJ)": 65.4, "r²SCAN-D4": 67.2, "CCSD(T)": 65.8, "range": "3.3 kJ/mol, 5% of their mean size", "signs": "agree"}, "of_which_zero_point_kJ_mol": -1.9, "reaction_entropy_at_298_K_J_mol_K": 0.1, "ωB97M-V_reaction_free_energy_at_1_bar_kJ_mol": {"100 °C": 63.9, "200 °C": 63.9, "300 °C": 63.9, "400 °C": 63.8}, "paths": [{"whole_spin": "singlet", "tries": 192, "path": "The lowest found. A lower one may exist.", "stages": [{"saddle_between": "the reactants' complex and the products' complex, by descents in DFT", "imaginary_mode_cm-1": "306i", "enthalpy_over_the_free_reactants_at_298_K_kJ_mol": {"ωB97M-V": 50.4, "PW6B95-D3(BJ)": 44.4, "PBE0-D3(BJ)": 44.2, "r²SCAN-D4": 42.0, "CCSD(T)": 55.7, "range": "13.7 kJ/mol, 29% of their mean size", "signs": "agree"}, "of_which_zero_point_kJ_mol": 9.8, "entropy_at_298_K_J_mol_K": -136.8, "parting": ["Al–F 1.82 Å, order 0.57", "Si–H 1.74 Å, order 0.46"], "forming": ["Al–H 1.69 Å, order 0.49", "Si–F 1.86 Å, order 0.53"], "other_bonds_between_the_two": ["Al–Si 2.77 Å, order 0.20"], "charge_on_the_first_reactants_atoms_e": -0.02, "structure_Å": "Al 0.00 0.00 0.00; F 1.29 -1.26 0.31; H 0.25 0.74 -1.37; H -1.39 -0.51 0.54; Si 2.25 -0.31 1.58; H 2.04 0.22 2.95; H 0.89 0.71 1.25; H 2.91 -1.63 1.84; H 3.16 0.54 0.79"}], "lowest_complexes_found": [{"what": "the products' complex", "enthalpy_over_the_free_reactants_at_298_K_kJ_mol": {"ωB97M-V": 22.7, "PW6B95-D3(BJ)": 22.9, "PBE0-D3(BJ)": 24.7, "r²SCAN-D4": 23.5, "range": "2.0 kJ/mol, 9% of their mean size", "signs": "agree"}, "entropy_at_298_K_J_mol_K": -122.7, "parting": ["Al–F 2.03 Å, order 0.30", "Si–H 2.78 Å, order 0.06"], "forming": ["Al–H 1.61 Å, order 0.89", "Si–F 1.66 Å, order 0.83"], "charge_on_the_first_reactants_atoms_e": -0.12}]}], "rates": {"°C": [100, 200, 300, 400], "log10_rate_constant_cm3_per_molecule_and_s": {"ωB97M-V": [-20.6, -18.9, -17.8, -17.0], "PW6B95-D3(BJ)": [-19.8, -18.3, -17.2, -16.5], "PBE0-D3(BJ)": [-19.8, -18.2, -17.2, -16.5], "r²SCAN-D4": [-19.5, -18.0, -17.0, -16.3], "CCSD(T)": [-21.3, -19.5, -18.3, -17.4], "range": [1.8, 1.5, 1.3, 1.1]}, "ωB97M-V_log10_chance_per_collision": [-11.3, -9.7, -8.6, -7.8], "ωB97M-V_limited_at_300_°C_by": "a saddle", "ωB97M-V_tunnelling_factor_at_the_highest_saddle": [1.0, 1.0, 1.0, 1.0]}, "run_times": ["search over shapes, conformers and spins, with the learned potential OrbMol-v2, 4 runs (4 to 5 atoms): 10 to 13 s each on 4 vCPUs (AMD EPYC, Intel Xeon).", "ωB97X-D3(BJ) relaxations and vibrations, and single points in four functionals, in PySCF, 4 runs (4 to 5 atoms): 15 to 30 s each on 4 vCPUs (AMD EPYC).", "search for a reaction's path, with the learned potential OrbMol-v2, 2 runs (9 atoms): 160 to 264 s each on 16 vCPUs (AMD EPYC).", "ωB97X-D3(BJ) saddle search and vibrations, and single points in four functionals, in PySCF (9 atoms): 581 s on 4 vCPUs (Intel Xeon).", "ωB97X-D3(BJ) relaxation of a complex, its vibrations, and single points in four functionals, in PySCF (9 atoms): 246 s on 4 vCPUs (Intel Xeon).", "CCSD(T) in a triple-zeta basis, and MP2 in that and a quadruple-zeta one, in PySCF, 5 runs (4 to 9 atoms): 7 to 222 s each on 4 vCPUs (AMD EPYC, Intel Xeon)."]}